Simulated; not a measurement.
{"property": "segregation of a dopant, solute or vacancy to a planar fault", "host": "InAs", "host_structure": "zinc-blende", "fault": "coherent twin boundary on (1 1 1)", "guest": "As on a site of In, neutral", "series": ["Guests on sites of In at the coherent twin boundary on (1 1 1) in zinc-blende InAs"], "definition": "A segregation energy is that of the cell with the guest at a site, less that with it at the reference, 8.4 Å from the fault's middle. A negative one means that the fault binds the guest. The twin is a rotated one, which keeps the crystal's polarity. The record is for this charge alone, which needn't be the stable one.", "method": "r²SCAN, with plane waves and PAW, in a fixed periodic cell of 240 sites, in which the faults lie 18 Å apart and the guest 15.0 Å from its images. The learned potential PET-MAD, which knows no charge, relaxed 20 starts, with the guest or its neighbours pushed off each site. r²SCAN relaxed every atom, from each ideal site, and from six pushes of the guest or a neighbour, shaken and without symmetry. The plane waves faded out smoothly about a cutoff of 390 eV, with Gaussian smearing of 0.01 eV, and energies are taken to zero width. The k-mesh was 2×2×1, shifted off Γ. The DFT code's search for lower electronic states ran on each final structure, and included magnetic ones. HSE06 and PBEsol repeated the main sites as single points on r²SCAN's structures, at 300 and 300 eV. The structures were scaled by 0.996 for PBEsol, which brings the pure host to that functional's own volume. There is no spin–orbit coupling, and no vibration or temperature. Neighbours are listed out to 3.23 Å, or to 1.22 times the nearest one's distance if that is more.", "known_errors": "No segregation energy has been checked against a measurement. Wider or longer cells moved ten guests' energies by 0.003 eV (3%) on average, and at most by 0.019. A search with about three times the starts, and harder shakes, changed one of 32 cases drawn at random by over 0.01 eV: an interstitial H, by 0.08. None of those guests had a lone pair.", "segregation_energy_on_the_site_nearest_the_fault's_middle_eV": {"r2SCAN": -0.017, "HSE06": -0.016, "PBEsol": -0.019}, "agreement": "The methods agree on the sign. They span 0.003, or 17% of their mean size.", "lowest_site_near_the_fault": {"height_ang": 2.21, "segregation_energy_eV": {"r2SCAN": -0.047, "HSE06": -0.045, "PBEsol": -0.051}}, "sites": [{"height_ang": -1.33, "segregation_energy_eV": {"r2SCAN": -0.017, "HSE06": -0.016, "PBEsol": -0.019}, "r2SCAN": {"without_the_guest": {"stacking": "hexagonal", "neighbours_ang": "3 As at 2.647, 1 As at 2.654", "bader_charge_e": 0.85}, "neighbours_ang": "3 As at 2.630, 1 As at 2.669", "move_off_the_site_ang": 0.0, "bader_charge_e": 0.26, "gap_on_a_mesh_that_misses_the_band_edges_eV": 0.67}}, {"height_ang": 2.21, "segregation_energy_eV": {"r2SCAN": -0.047, "HSE06": -0.045, "PBEsol": -0.051}, "r2SCAN": {"without_the_guest": {"stacking": "cubic", "neighbours_ang": "4 As at 2.645", "bader_charge_e": 0.85}, "neighbours_ang": "1 As at 2.625, 3 As at 2.639", "move_off_the_site_ang": 0.01, "bader_charge_e": 0.26, "gap_on_a_mesh_that_misses_the_band_edges_eV": 0.67}}, {"height_ang": -4.86, "segregation_energy_eV": {"r2SCAN": 0.001}, "r2SCAN": {"without_the_guest": {"stacking": "cubic", "neighbours_ang": "4 As at 2.645", "bader_charge_e": 0.85}, "neighbours_ang": "4 As at 2.633", "move_off_the_site_ang": 0.0, "bader_charge_e": 0.26, "gap_on_a_mesh_that_misses_the_band_edges_eV": 0.66}}, {"height_ang": 5.73, "segregation_energy_eV": {"r2SCAN": 0.0}, "r2SCAN": {"without_the_guest": {"stacking": "cubic", "neighbours_ang": "4 As at 2.645", "bader_charge_e": 0.84}, "neighbours_ang": "4 As at 2.633", "move_off_the_site_ang": 0.0, "bader_charge_e": 0.26, "gap_on_a_mesh_that_misses_the_band_edges_eV": 0.65}}, {"height_ang": -8.38, "role": "the reference", "stands_at_eV": 0.0, "r2SCAN": {"without_the_guest": {"stacking": "cubic", "neighbours_ang": "4 As at 2.645", "bader_charge_e": 0.84}, "neighbours_ang": "3 As at 2.632, 1 As at 2.637", "move_off_the_site_ang": 0.0, "bader_charge_e": 0.26, "gap_on_a_mesh_that_misses_the_band_edges_eV": 0.66}}], "change_in_the_fault's_energy_for_each_percent_of_those_sites_mJ_per_m2": {"about": "It's an estimate for dilute guests spread at random, with no segregation. One part sums the energies on the 3 atomic planes of In nearest the fault, and is uncertain by about 0.1, from the reference alone. The other is from the clean fault's energies in the DFT code under biaxial strains of ±2%, as each per cent changes the lattice by +0.009%, taken as alike along all axes.", "r2SCAN": -0.6, "its_parts": {"from_the_sites": -0.6, "from_the_lattice": 0.0}}, "relaxation_volume_at_the_reference_from_the_cell's_pressure_r2SCAN_ang3": 1.5, "clean_fault_r2SCAN": {"energy_mJ_per_m2": 13.7, "expansion_along_the_normal_ang": 0.008, "volume_for_each_site_ang3": 28.51}, "perfect_crystal_r2SCAN": {"space_group": "F-43m (216)", "unstrained_cell_to_which_the_indices_refer": {"a_ang": 6.109, "b_ang": 6.109, "c_ang": 6.109, "alpha": 90.0, "beta": 90.0, "gamma": 90.0}, "bulk_modulus_at_fixed_shape_and_sites_GPa": 57, "unstrained_gap_eV": 0.09}, "structures_r2SCAN": {"about": "The atoms are those nearest the guest, in Å from it, with z along the fault's normal.", "cell_ang": [[12.959, -7.482, 0.0], [0.0, 14.964, 0.0], [0.0, 0.0, 35.287]], "at_a_height_of_-1.33_ang": ["As 0.000 0.000 0.000", "As -0.001 -2.477 -0.882", "As 2.146 1.238 -0.883", "As -2.146 1.238 -0.883", "As 0.000 -0.001 2.669", "In 2.154 3.739 0.005", "In 4.316 -0.004 0.005", "In 2.161 -3.736 0.005", "In -2.156 3.740 0.004", "In -2.162 -3.736 0.005", "In -4.318 -0.004 0.004", "In 2.155 1.244 -3.534", "In -0.001 -2.489 -3.534", "In -2.157 1.245 -3.534", "In 2.161 1.247 3.538", "In -2.163 1.247 3.538", "In -0.001 -2.497 3.538"], "at_the_reference": ["As 0.000 0.000 0.000", "As -0.001 -2.481 -0.881", "As -2.149 1.239 -0.881", "As 2.149 1.240 -0.881", "As 0.000 0.000 2.637", "In 2.155 3.741 0.001", "In 4.317 -0.004 0.001", "In 2.162 -3.737 0.001", "In -2.156 3.740 0.001", "In -2.163 -3.738 0.001", "In -2.162 -1.248 3.525", "In -4.319 -0.005 0.001", "In 2.163 -1.249 3.525", "In 0.000 2.498 3.525", "In 2.156 1.245 -3.533", "In 0.000 -2.490 -3.532", "In -2.157 1.245 -3.532"]}, "run_times": ["r²SCAN relaxation of the perfect crystal, in the DFT code (2 atoms): 10 s on 8 vCPUs (AMD EPYC).", "r²SCAN relaxation of a fault, with single points of it and of the perfect crystal, in the DFT code (20 atoms): 141 s on 16 vCPUs (AMD EPYC).", "a search of a guest's sites and forms on the learned potential PET-MAD (240 atoms): 108 s on 16 vCPUs (AMD EPYC).", "r²SCAN runs of the wide cell without a guest, in the DFT code, 2 runs (240 atoms): 134 to 528 s each on 16 vCPUs (AMD EPYC, AMD EPYC 9755).", "r²SCAN relaxation and single point of a guest at one site, in the DFT code, 34 runs (240 atoms): 30 to 37 s each on one H100.", "r²SCAN relaxation and single point of a guest at one site, in the DFT code (240 atoms): 934 s on 32 vCPUs (AMD EPYC 9755).", "HSE06 single points on r²SCAN's structures, in the DFT code (240 atoms): 134 s on one H100.", "PBEsol search for the perfect crystal's volume, in the DFT code (2 atoms): 4 s on 8 vCPUs (AMD EPYC).", "PBEsol single points on r²SCAN's structures, in the DFT code, 3 runs (240 atoms): 525 to 679 s each on 16 vCPUs (AMD EPYC 9755, Intel Xeon 6975P-C)."]}